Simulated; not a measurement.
{"material": "P4₁2₁2 TeO₂(100) on I4₁22 CdAs₂(110)", "family": "junctions of semiconductors and insulators", "design": {"substrate": "CdAs2", "film": "TeO2", "fit": 1}, "method": "One abrupt interface between two stoichiometric slabs in vacuum, at 0 K, with the film strained to the substrate. Indices are on the axes of each space group's standard setting. Each crystal was relaxed beforehand in r²SCAN+rVV10 in VASP. The learned potential PET-MAD ranked its faces and endings, and with D3 chose the arrangement, and but for magnetic metals and some other magnets set the film's thinning and inner displacements and each slab's far face, which DFT holds as they are. r²SCAN+rVV10 in our DFT code (PAW, 480 eV, dipole correction) relaxed up to 6 Å on each side of the interface, and the same atoms of each slab alone, for up to three pairs of endings. The values are those of the pair with the highest work of separation less the cost of its two cuts, which is the potential's less what the bare slabs gain in DFT. Band edges are those of the unstrained bulk crystals in HSE06, plus any spin–orbit shift from r²SCAN in VASP, lined up by the atoms' potentials in each slab's middle, and followed to the interface along any field there.", "check_against_measurements": {"summary": "The valence offsets were compared with published measurements on 103 pairs, whatever face was measured, and the conduction offsets on 40, many of them derived from measured gaps. They were 0.91 and 0.93 eV off (root mean square). Half of the valence offsets were within 0.38 eV, but 19 missed by over 1 eV, and the worst by 3.9 eV. Sorted afterwards, those with a face that is said to be made neutral by a partly filled plane, or with a warning of a field, did no better than predicting no change, and those with a gap of over 6 eV were about 1.2 eV off. The work and the dipole are unchecked. About a fifth of the library was added after this comparison: most of its magnets, ordered alloys and semimetals, every crystal of over 24 atoms, and those with Pr, Nd or a noble gas.", "properties": {"valence offset": {"bar": "missed, with a mean error in a change of 0.92 eV, against a bar of 0.35 and 1.76 for predicting no change", "least_change_taken_as_resolved": "0.95 eV"}, "conduction offset": {"bar": "missed, with a mean error in a change of 0.70 eV, against a bar of 0.35 and 1.42 for predicting no change", "least_change_taken_as_resolved": "0.95 eV"}}}, "known_limit": "Our DFT code often warns that a k-mesh, which is shifted off Γ, lacks the crystal's symmetry. For 107 bulk crystals with that warning, the HSE06 gaps were within 0.1 eV of VASP's. Its effect on the slabs is untested.", "warnings": ["Nothing tests how far the two crystals would react in time, or whether this interface could be grown. Other faces, endings or oxygen contents can give very different values."], "caution": "Some of these results are doubtful; see the notes after them.", "substrate": {"formula": "CdAs2", "space_group": "I4_122", "lattice_lengths_A": [7.997, 7.997, 4.701], "face": "(110)", "cells_in_the_ending": 2, "outer_planes_before_relaxing": "Cd, As₄ at 1.8 Å, Cd₂ at 2.8 Å", "on_the_relaxed_bare_face": "each element's outermost atom lies at a depth of 0.0 Å for Cd and 1.0 Å for As", "hse06_gap_eV": 0.91, "r2scan_rvv10_gap_without_spin_orbit_coupling_eV": 0.6, "spin_orbit_coupling_included": true, "bare_ionisation_energy_eV": 4.53, "bare_electron_affinity_eV": 3.62}, "film": {"formula": "TeO2", "space_group": "P4_12_12", "lattice_lengths_A": [4.776, 4.776, 7.6], "face": "(100)", "cells_in_the_ending": 1, "outer_planes_before_relaxing": "Te, O at 0.5 Å, O₂ at 1.1 Å, O at 1.6 Å (the cut goes through a plane of Te₂, and leaves it partly filled, with Te)", "on_the_relaxed_bare_face": "each element's outermost atom lies at a depth of 0.0 Å for Te and 0.1 Å for O", "note": "The lattice lengths are the unstrained crystal's, and the bare levels the strained film's.", "hse06_gap_eV": 4.13, "r2scan_rvv10_gap_without_spin_orbit_coupling_eV": 3.46, "spin_orbit_coupling_included": true, "bare_ionisation_energy_eV": 6.53, "bare_electron_affinity_eV": 2.41}, "fit": "3 cells of TeO₂(100) on 4 of CdAs₂(110), with [010] along [001], in 106.3 Å² and 240 atoms; the film is strained by −0.8% and −1.6% in the plane and +2.2% along its normal", "values": {"valence_offset_eV": -2.26, "conduction_offset_eV": 0.96, "work_of_separation_J_per_m2": 0.76, "shortest_distance_across_A": 2.19, "interface_dipole_eV": -0.25, "alignment": "straddling (type I), with the lower conduction edge in CdAs₂ and the higher valence edge in CdAs₂"}, "standard_errors": {}, "definitions": {"valence_offset_eV": "The film's valence edge less the substrate's.", "conduction_offset_eV": "The film's conduction edge less the substrate's.", "work_of_separation_J_per_m2": "The energy to part the interface into two relaxed slabs, with the film still strained.", "shortest_distance_across_A": "The shortest distance between an atom of the substrate and one of the film.", "interface_dipole_eV": "How far joining raises the film's levels against the substrate's, from where a common vacuum level puts them."}, "search": ["the learned potential PET-MAD, with D3's dispersion, relaxed 32 placings, and has a work of separation of 0.80 J/m² for this one", "CdAs₂(110) is made neutral by a partly filled outer plane, and ends, before relaxing and in 2 cells of its face, in Cd, As₄ at 1.8 Å, Cd₂ at 2.8 Å", "TeO₂ ends, before relaxing and in one cell of its face, in Te, O at 0.5 Å, O₂ at 1.1 Å, O at 1.6 Å (the cut goes through a plane of Te₂, and leaves it partly filled, with Te)", "TeO₂ is chiral, and the search may have laid it in either hand"], "other_endings": [], "bonding": "shortest distance across 2.19 Å (O–Cd, the film's atom first); contacts within 1.17 times their covalent radii and 0.7 Å of both atoms' shortest: O–Cd 2.8 per nm² at 2.19–2.30 Å, Te–As 1.9 per nm² at 2.85–2.93 Å", "structure": {"cell_A": [[4.701, 0.0, 0.0], [0.0, 22.618, 0.0], [0.0, 0.0, 56.0]], "symbols": "Cd As As As As Cd Cd As As As As Cd Cd As As As As Cd Cd As As As As Cd Cd As As As As Cd Cd As As As As Cd Cd As As As As Cd Cd As As As As Cd Cd As As As As Cd Cd As As As As Cd Cd As As As As Cd Cd As As As As Cd Cd As As As As Cd Cd As As As As Cd Cd As As As As Cd Cd As As As As Cd Te O O O O Te Te O O O O Te Te O O O O Te Te O O O O Te Te O O O O Te Te O O O O Te Te O O O O Te Te O O O O Te Te O O O O Te Te O O O O Te Te O O O O Te Te O O O O Te Te O O O O Te Te O O O O Te Te O O O O Te Te O O O O Te Te O O O O Te Te O O O O Te Te O O O O Te Te O O O O Te Te O O O O Te Te O O O O Te Te O O O O Te Te O O O O Te", "substrate_atoms": 96, "positions_from_the_learned_potential_A": [[0.02, 11.26, 6.93], [1.86, 1.12, 8.4], [0.64, 4.64, 8.27], [4.06, 6.67, 8.27], [2.84, 10.19, 8.41], [3.63, 3.0, 9.45], [1.07, 8.3, 9.45], [1.73, 4.6, 10.44], [0.58, 1.07, 10.47], [4.13, 10.23, 10.48], [2.97, 6.7, 10.44], [2.35, 11.31, 12.22], [4.7, 5.65, 12.22], [4.11, 1.07, 13.97], [2.94, 4.58, 13.97], [1.76, 6.73, 13.97], [0.59, 10.24, 13.97], [1.18, 2.83, 15.05], [3.53, 8.48, 15.05], [4.11, 4.58, 16.12], [2.94, 1.07, 16.12], [1.76, 10.24, 16.12], [0.59, 6.73, 16.12], [4.7, 11.31, 17.87], [2.35, 5.65, 17.87], [1.76, 1.07, 19.63], [0.59, 4.58, 19.63], [4.11, 6.73, 19.63], [2.94, 10.24, 19.63], [3.53, 2.83, 20.7], [1.18, 8.48, 20.7], [1.76, 4.58, 21.77], [0.59, 1.07, 21.77], [4.11, 10.24, 21.77], [2.94, 6.73, 21.77], [2.33, 11.26, 23.55], [0.04, 5.73, 23.5], [4.1, 1.06, 25.33], [2.96, 4.57, 25.12], [1.84, 6.73, 25.19], [0.59, 10.24, 25.31], [1.31, 2.71, 26.21], [3.5, 8.55, 26.49], [4.28, 4.56, 27.15], [3.05, 1.01, 27.54], [1.71, 10.25, 27.47], [0.63, 6.74, 27.3], [2.64, 3.49, 28.91], [0.02, 22.57, 6.93], [1.86, 12.43, 8.4], [0.64, 15.95, 8.27], [4.06, 17.98, 8.27], [2.84, 21.5, 8.41], [3.63, 14.31, 9.45], [1.07, 19.61, 9.45], [1.73, 15.91, 10.44], [0.58, 12.38, 10.47], [4.13, 21.54, 10.48], [2.97, 18.01, 10.44], [2.35, 0.0, 12.22], [4.7, 16.96, 12.22], [4.11, 12.38, 13.97], [2.94, 15.89, 13.97], [1.76, 18.04, 13.97], [0.59, 21.55, 13.97], [1.18, 14.14, 15.05], [3.53, 19.79, 15.05], [4.11, 15.89, 16.12], [2.94, 12.38, 16.12], [1.76, 21.55, 16.12], [0.59, 18.04, 16.12], [4.7, 0.0, 17.87], [2.35, 16.96, 17.87], [1.76, 12.38, 19.63], [0.59, 15.89, 19.63], [4.11, 18.04, 19.63], [2.94, 21.55, 19.63], [3.53, 14.14, 20.7], [1.18, 19.79, 20.7], [1.76, 15.89, 21.77], [0.59, 12.38, 21.77], [4.11, 21.55, 21.77], [2.94, 18.04, 21.77], [2.35, 22.6, 23.55], [4.67, 16.93, 23.57], [4.07, 12.35, 25.28], [2.89, 15.89, 25.34], [1.71, 18.02, 25.35], [0.6, 21.56, 25.34], [1.18, 14.02, 26.35], [3.48, 19.82, 26.34], [4.05, 15.87, 27.47], [2.94, 12.31, 27.44], [1.81, 21.56, 27.46], [0.49, 18.01, 27.47], [2.21, 16.99, 29.21], [0.1, 17.35, 49.07], [3.29, 1.18, 48.93], [1.81, 21.52, 48.06], [4.17, 18.95, 48.35], [1.02, 1.72, 47.48], [2.43, 0.32, 47.1], [2.63, 19.45, 46.85], [3.79, 20.84, 46.28], [1.0, 0.03, 45.59], [3.31, 18.01, 45.78], [1.45, 19.82, 45.15], [0.31, 21.22, 44.56], [0.08, 17.46, 44.4], [3.64, 0.96, 43.87], [1.86, 21.63, 43.2], [4.2, 18.89, 43.27], [1.33, 1.9, 42.67], [2.46, 0.47, 42.15], [2.66, 19.32, 41.89], [3.78, 20.76, 41.37], [0.92, 0.03, 40.77], [3.26, 17.86, 40.83], [1.42, 19.75, 40.23], [0.31, 21.2, 39.7], [0.1, 17.43, 39.45], [3.68, 0.91, 38.93], [1.86, 21.63, 38.32], [4.2, 18.89, 38.39], [1.33, 1.9, 37.79], [2.46, 0.47, 37.27], [2.66, 19.32, 37.01], [3.78, 20.76, 36.49], [0.92, 0.03, 35.89], [3.26, 17.86, 35.95], [1.45, 19.81, 35.27], [0.28, 21.22, 34.8], [0.11, 17.46, 34.59], [3.65, 0.92, 34.01], [1.77, 21.73, 33.33], [4.11, 18.81, 33.46], [1.32, 1.96, 32.85], [2.43, 0.54, 32.3], [2.6, 19.25, 32.02], [3.89, 20.67, 31.63], [0.97, 0.04, 30.75], [3.25, 17.89, 30.92], [1.56, 19.86, 30.26], [0.21, 21.14, 29.94], [0.1, 2.27, 49.07], [3.29, 8.72, 48.93], [1.81, 6.44, 48.06], [4.17, 3.87, 48.35], [1.02, 9.25, 47.48], [2.43, 7.86, 47.1], [2.63, 4.37, 46.85], [3.79, 5.76, 46.28], [1.0, 7.57, 45.59], [3.31, 2.93, 45.78], [1.45, 4.74, 45.15], [0.31, 6.14, 44.56], [0.08, 2.39, 44.4], [3.64, 8.5, 43.87], [1.86, 6.55, 43.2], [4.2, 3.81, 43.27], [1.33, 9.44, 42.67], [2.46, 8.01, 42.15], [2.66, 4.24, 41.89], [3.78, 5.68, 41.37], [0.92, 7.57, 40.77], [3.26, 2.78, 40.83], [1.42, 4.67, 40.23], [0.31, 6.12, 39.7], [0.1, 2.36, 39.45], [3.68, 8.45, 38.93], [1.86, 6.55, 38.32], [4.2, 3.81, 38.39], [1.33, 9.44, 37.79], [2.46, 8.01, 37.27], [2.66, 4.24, 37.01], [3.78, 5.68, 36.49], [0.92, 7.57, 35.89], [3.26, 2.78, 35.95], [1.46, 4.72, 35.25], [0.33, 6.17, 34.76], [0.08, 2.33, 34.6], [3.7, 8.54, 34.01], [1.79, 6.73, 33.39], [4.1, 3.72, 33.5], [1.36, 9.59, 32.92], [2.51, 8.2, 32.34], [2.63, 4.22, 32.2], [3.93, 5.64, 31.81], [0.92, 7.73, 30.87], [3.23, 2.98, 30.94], [1.53, 4.94, 30.3], [0.13, 6.22, 30.13], [0.1, 9.81, 49.07], [3.29, 16.26, 48.93], [1.81, 13.98, 48.06], [4.17, 11.41, 48.35], [1.02, 16.79, 47.48], [2.43, 15.4, 47.1], [2.63, 11.91, 46.85], [3.79, 13.3, 46.28], [1.0, 15.11, 45.59], [3.31, 10.47, 45.78], [1.45, 12.28, 45.15], [0.31, 13.68, 44.56], [0.08, 9.92, 44.4], [3.64, 16.04, 43.87], [1.86, 14.09, 43.2], [4.2, 11.35, 43.27], [1.33, 16.98, 42.67], [2.46, 15.55, 42.15], [2.66, 11.78, 41.89], [3.78, 13.22, 41.37], [0.92, 15.11, 40.77], [3.26, 10.32, 40.83], [1.42, 12.21, 40.23], [0.31, 13.66, 39.7], [0.1, 9.9, 39.45], [3.68, 15.99, 38.93], [1.86, 14.09, 38.32], [4.2, 11.35, 38.39], [1.33, 16.98, 37.79], [2.46, 15.55, 37.27], [2.66, 11.78, 37.01], [3.78, 13.22, 36.49], [0.92, 15.11, 35.89], [3.26, 10.32, 35.95], [1.48, 12.29, 35.3], [0.28, 13.67, 34.82], [0.15, 9.94, 34.62], [3.63, 16.03, 34.11], [1.79, 14.18, 33.32], [4.19, 11.4, 33.61], [1.29, 16.97, 32.84], [2.55, 15.63, 32.41], [2.74, 11.69, 32.07], [4.11, 13.16, 31.61], [1.23, 15.19, 30.56], [3.37, 10.25, 31.16], [1.8, 12.37, 30.27], [0.39, 13.56, 29.99]], "relaxed_positions_A": [[0.02, 11.26, 6.93], [1.86, 1.12, 8.4], [0.64, 4.64, 8.27], [4.06, 6.67, 8.27], [2.84, 10.19, 8.41], [3.63, 3.0, 9.45], [1.07, 8.3, 9.45], [1.73, 4.6, 10.44], [0.58, 1.07, 10.47], [4.13, 10.23, 10.48], [2.97, 6.7, 10.44], [2.35, 11.31, 12.22], [4.7, 5.65, 12.22], [4.11, 1.07, 13.97], [2.94, 4.58, 13.97], [1.76, 6.73, 13.97], [0.59, 10.24, 13.97], [1.18, 2.83, 15.05], [3.53, 8.48, 15.05], [4.11, 4.58, 16.12], [2.94, 1.07, 16.12], [1.76, 10.24, 16.12], [0.59, 6.73, 16.12], [4.7, 11.31, 17.87], [2.35, 5.65, 17.87], [1.76, 1.07, 19.63], [0.59, 4.58, 19.63], [4.11, 6.73, 19.63], [2.94, 10.24, 19.63], [3.53, 2.83, 20.7], [1.18, 8.48, 20.7], [1.76, 4.58, 21.77], [0.59, 1.07, 21.77], [4.11, 10.24, 21.77], [2.94, 6.73, 21.77], [2.33, 11.26, 23.55], [0.06, 5.76, 23.49], [4.09, 1.06, 25.34], [2.99, 4.53, 25.11], [1.9, 6.72, 25.19], [0.61, 10.22, 25.32], [1.31, 2.7, 26.19], [3.49, 8.61, 26.56], [4.31, 4.55, 27.18], [3.08, 0.99, 27.59], [1.66, 10.24, 27.54], [0.63, 6.74, 27.26], [2.52, 3.49, 28.82], [0.02, 22.57, 6.93], [1.86, 12.43, 8.4], [0.64, 15.95, 8.27], [4.06, 17.98, 8.27], [2.84, 21.5, 8.41], [3.63, 14.31, 9.45], [1.07, 19.61, 9.45], [1.73, 15.91, 10.44], [0.58, 12.38, 10.47], [4.13, 21.54, 10.48], [2.97, 18.01, 10.44], [2.35, 0.0, 12.22], [4.7, 16.96, 12.22], [4.11, 12.38, 13.97], [2.94, 15.89, 13.97], [1.76, 18.04, 13.97], [0.59, 21.55, 13.97], [1.18, 14.14, 15.05], [3.53, 19.79, 15.05], [4.11, 15.89, 16.12], [2.94, 12.38, 16.12], [1.76, 21.55, 16.12], [0.59, 18.04, 16.12], [4.7, 0.0, 17.87], [2.35, 16.96, 17.87], [1.76, 12.38, 19.63], [0.59, 15.89, 19.63], [4.11, 18.04, 19.63], [2.94, 21.55, 19.63], [3.53, 14.14, 20.7], [1.18, 19.79, 20.7], [1.76, 15.89, 21.77], [0.59, 12.38, 21.77], [4.11, 21.55, 21.77], [2.94, 18.04, 21.77], [2.34, 22.6, 23.52], [4.66, 16.89, 23.55], [4.07, 12.34, 25.3], [2.87, 15.86, 25.32], [1.71, 18.01, 25.33], [0.59, 21.54, 25.32], [1.22, 13.95, 26.34], [3.48, 19.78, 26.33], [4.07, 15.85, 27.45], [2.98, 12.28, 27.5], [1.81, 21.57, 27.43], [0.5, 18.01, 27.47], [2.27, 16.99, 29.12], [0.09, 17.37, 48.96], [3.28, 1.2, 48.82], [1.79, 21.54, 47.95], [4.16, 18.97, 48.25], [1.0, 1.73, 47.38], [2.41, 0.34, 46.99], [2.61, 19.47, 46.74], [3.77, 20.86, 46.17], [0.99, 0.05, 45.48], [3.3, 18.03, 45.67], [1.43, 19.84, 45.04], [0.29, 21.24, 44.45], [0.07, 17.48, 44.29], [3.63, 0.98, 43.76], [1.85, 21.65, 43.1], [4.19, 18.91, 43.16], [1.32, 1.92, 42.56], [2.45, 0.49, 42.04], [2.65, 19.34, 41.78], [3.77, 20.78, 41.26], [0.9, 0.05, 40.66], [3.25, 17.88, 40.73], [1.41, 19.77, 40.12], [0.3, 21.22, 39.59], [0.09, 17.45, 39.34], [3.67, 0.93, 38.83], [1.85, 21.65, 38.22], [4.19, 18.91, 38.28], [1.32, 1.92, 37.68], [2.45, 0.49, 37.16], [2.65, 19.34, 36.9], [3.77, 20.78, 36.38], [0.9, 0.05, 35.78], [3.25, 17.88, 35.85], [1.45, 19.83, 35.2], [0.29, 21.24, 34.69], [0.1, 17.45, 34.48], [3.63, 0.93, 33.92], [1.78, 21.73, 33.26], [4.13, 18.82, 33.38], [1.28, 1.94, 32.77], [2.4, 0.54, 32.2], [2.62, 19.28, 31.95], [3.89, 20.68, 31.56], [0.92, 0.06, 30.72], [3.24, 17.89, 30.88], [1.58, 19.9, 30.23], [0.22, 21.16, 29.86], [0.09, 2.29, 48.96], [3.28, 8.74, 48.82], [1.79, 6.46, 47.95], [4.16, 3.89, 48.25], [1.0, 9.27, 47.38], [2.41, 7.88, 46.99], [2.61, 4.39, 46.74], [3.77, 5.78, 46.17], [0.99, 7.59, 45.48], [3.3, 2.95, 45.67], [1.43, 4.76, 45.04], [0.29, 6.16, 44.45], [0.07, 2.4, 44.29], [3.63, 8.52, 43.76], [1.85, 6.57, 43.1], [4.19, 3.83, 43.16], [1.32, 9.46, 42.56], [2.45, 8.03, 42.04], [2.65, 4.26, 41.78], [3.77, 5.7, 41.26], [0.9, 7.59, 40.66], [3.25, 2.8, 40.73], [1.41, 4.69, 40.12], [0.3, 6.14, 39.59], [0.09, 2.38, 39.34], [3.67, 8.47, 38.83], [1.85, 6.57, 38.22], [4.19, 3.83, 38.28], [1.32, 9.46, 37.68], [2.45, 8.03, 37.16], [2.65, 4.26, 36.9], [3.77, 5.7, 36.38], [0.9, 7.59, 35.78], [3.25, 2.8, 35.85], [1.45, 4.74, 35.17], [0.34, 6.19, 34.65], [0.06, 2.34, 34.49], [3.72, 8.55, 33.9], [1.81, 6.75, 33.33], [4.09, 3.73, 33.4], [1.37, 9.58, 32.86], [2.5, 8.2, 32.24], [2.63, 4.26, 32.1], [3.91, 5.65, 31.72], [0.9, 7.75, 30.86], [3.18, 2.99, 30.86], [1.51, 5.0, 30.24], [0.13, 6.29, 30.03], [0.09, 9.83, 48.96], [3.28, 16.28, 48.82], [1.79, 14.0, 47.95], [4.16, 11.43, 48.25], [1.0, 16.81, 47.38], [2.41, 15.42, 46.99], [2.61, 11.93, 46.74], [3.77, 13.32, 46.17], [0.99, 15.13, 45.48], [3.3, 10.49, 45.67], [1.43, 12.3, 45.04], [0.29, 13.7, 44.45], [0.07, 9.94, 44.29], [3.63, 16.06, 43.76], [1.85, 14.11, 43.1], [4.19, 11.37, 43.16], [1.32, 17.0, 42.56], [2.45, 15.57, 42.04], [2.65, 11.8, 41.78], [3.77, 13.24, 41.26], [0.9, 15.13, 40.66], [3.25, 10.34, 40.73], [1.41, 12.23, 40.12], [0.3, 13.68, 39.59], [0.09, 9.91, 39.34], [3.67, 16.01, 38.83], [1.85, 14.11, 38.22], [4.19, 11.37, 38.28], [1.32, 17.0, 37.68], [2.45, 15.57, 37.16], [2.65, 11.8, 36.9], [3.77, 13.24, 36.38], [0.9, 15.13, 35.78], [3.25, 10.34, 35.85], [1.46, 12.3, 35.23], [0.29, 13.68, 34.71], [0.15, 9.95, 34.51], [3.61, 16.04, 34.02], [1.82, 14.16, 33.27], [4.22, 11.41, 33.51], [1.25, 16.92, 32.75], [2.52, 15.6, 32.31], [2.73, 11.68, 32.0], [4.02, 13.14, 31.46], [1.23, 15.11, 30.55], [3.35, 10.22, 31.11], [1.71, 12.26, 30.25], [0.38, 13.51, 29.88]], "largest_force_eV_per_A": 0.034}, "notes_on_the_results": {"warnings": ["Alone, the slab of CdAs₂ has states deep in its gap, as a face that isn't fully reconstructed does. Its bare levels, the dipole and the work may therefore be far from a real surface's, and so may the line-up where the crystals hardly bond.", "TeO₂'s bare levels, and so the dipole, are those of its partly filled plane, and may be far from a real surface's. So may the line-up, where the crystals hardly bond.", "The joined cell has rearranged, moving an atom of Cd in CdAs₂ by 2.2 Å, and another search could end elsewhere."]}, "run_times": ["structure search with the learned potential PET-MAD and D3 (240 atoms): 769 s on 16 vCPUs (AMD EPYC).", "r²SCAN+rVV10 potentials and edges of a bulk crystal in our DFT code, 2 runs (6 to 12 atoms): 5 to 7 s each on 16 vCPUs (AMD EPYC).", "HSE06 band edges of a bulk crystal in our DFT code, 2 runs (6 to 12 atoms): 10 to 24 s each on 16 vCPUs (AMD EPYC).", "r²SCAN+rVV10 relaxation of a slab in our DFT code, 4 runs (96 to 240 atoms): 387 to 3,982 s each on 16 vCPUs (Intel Xeon).", "r²SCAN+rVV10 single point of a slab in our DFT code (240 atoms): 331 s on 60 vCPUs (AMD EPYC).", "r²SCAN+rVV10 single point of a slab in our DFT code, 2 runs (96 to 144 atoms): 190 to 451 s each on 16 vCPUs (Intel Xeon)."]}